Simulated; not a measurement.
{"material": "Pnma BaSi₂O₅(100) on P6₃/mmc WSe₂(0001)", "family": "junctions of semiconductors and insulators", "design": {"substrate": "WSe2", "film": "BaSi2O5", "fit": 1}, "method": "One abrupt interface between two stoichiometric slabs in vacuum, at 0 K, with the film strained to the substrate. Indices are on the axes of each space group's standard setting. Each crystal was relaxed beforehand in r²SCAN+rVV10 in VASP. The learned potential PET-MAD ranked its faces and endings, and with D3 chose the arrangement, and but for magnetic metals and some other magnets set the film's thinning and inner displacements and each slab's far face, which DFT holds as they are. r²SCAN+rVV10 in our DFT code (PAW, 480 eV, dipole correction) relaxed up to 6 Å on each side of the interface, and the same atoms of each slab alone, for up to three pairs of endings. The values are those of the pair with the highest work of separation less the cost of its two cuts, which is the potential's less what the bare slabs gain in DFT. Band edges are those of the unstrained bulk crystals in HSE06, plus any spin–orbit shift from r²SCAN in VASP, lined up by the atoms' potentials in each slab's middle, and followed to the interface along any field there.", "check_against_measurements": {"summary": "The valence offsets were compared with published measurements on 103 pairs, whatever face was measured, and the conduction offsets on 40, many of them derived from measured gaps. They were 0.91 and 0.93 eV off (root mean square). Half of the valence offsets were within 0.38 eV, but 19 missed by over 1 eV, and the worst by 3.9 eV. Sorted afterwards, those with a face that is said to be made neutral by a partly filled plane, or with a warning of a field, did no better than predicting no change, and those with a gap of over 6 eV were about 1.2 eV off. The work and the dipole are unchecked. About a fifth of the library was added after this comparison: most of its magnets, ordered alloys and semimetals, every crystal of over 24 atoms, and those with Pr, Nd or a noble gas.", "properties": {"valence offset": {"bar": "missed, with a mean error in a change of 0.92 eV, against a bar of 0.35 and 1.76 for predicting no change", "least_change_taken_as_resolved": "0.95 eV"}, "conduction offset": {"bar": "missed, with a mean error in a change of 0.70 eV, against a bar of 0.35 and 1.42 for predicting no change", "least_change_taken_as_resolved": "0.95 eV"}}}, "warnings": ["Only those faces of BaSi₂O₅ that have small cells were tried, so it may have one of lower energy.", "Nothing tests how far the two crystals would react in time, or whether this interface could be grown. Other faces, endings or oxygen contents can give very different values."], "substrate": {"formula": "WSe2", "space_group": "P6_3/mmc", "lattice_lengths_A": [3.299, 3.299, 13.083], "face": "(0001)", "cells_in_the_ending": 1, "outer_planes_before_relaxing": "Se, W at 1.7 Å", "on_the_relaxed_bare_face": "each element's outermost atom lies at a depth of 0.0 Å for Se and 1.7 Å for W", "hse06_gap_eV": 1.42, "r2scan_rvv10_gap_without_spin_orbit_coupling_eV": 1.12, "spin_orbit_coupling_included": true, "bare_ionisation_energy_eV": 5.12, "bare_electron_affinity_eV": 3.7}, "film": {"formula": "BaSi2O5", "space_group": "Pnma", "lattice_lengths_A": [13.518, 7.658, 4.581], "face": "(100)", "cells_in_the_ending": 1, "outer_planes_before_relaxing": "Ba, O₂ at 0.6 Å, Si₂O at 1.8 Å, O₂ at 2.4 Å", "on_the_relaxed_bare_face": "each element's outermost atom lies at a depth of 0.0 Å for Ba, 0.4 Å for O and 1.7 Å for Si", "note": "The lattice lengths are the unstrained crystal's, and the bare levels the strained film's.", "hse06_gap_eV": 6.68, "r2scan_rvv10_gap_without_spin_orbit_coupling_eV": 5.45, "spin_orbit_coupling_included": true, "bare_ionisation_energy_eV": 5.83, "bare_electron_affinity_eV": -0.86}, "fit": "2 cells of BaSi₂O₅(100) on 7 of WSe₂(0001), with [011] along [5-4-10], in 66.0 Å² and 180 atoms; the film is strained by −1.3% and −4.7% in the plane and +2.5% along its normal", "values": {"valence_offset_eV": -0.91, "conduction_offset_eV": 4.36, "work_of_separation_J_per_m2": 0.27, "shortest_distance_across_A": 3.47, "interface_dipole_eV": -0.2, "alignment": "straddling (type I), with the lower conduction edge in WSe₂ and the higher valence edge in WSe₂"}, "standard_errors": {}, "definitions": {"valence_offset_eV": "The film's valence edge less the substrate's.", "conduction_offset_eV": "The film's conduction edge less the substrate's.", "work_of_separation_J_per_m2": "The energy to part the interface into two relaxed slabs, with the film still strained.", "shortest_distance_across_A": "The shortest distance between an atom of the substrate and one of the film.", "interface_dipole_eV": "How far joining raises the film's levels against the substrate's, from where a common vacuum level puts them."}, "search": ["the learned potential PET-MAD, with D3's dispersion, relaxed 32 placings, and has a work of separation of 0.32 J/m² for this one", "WSe₂ ends, before relaxing and in one cell of its face, in Se, W at 1.7 Å", "BaSi₂O₅ ends, before relaxing and in one cell of its face, in Ba, O₂ at 0.6 Å, Si₂O at 1.8 Å, O₂ at 2.4 Å"], "other_endings": [], "bonding": "shortest distance across 3.47 Å (Ba–Se, the film's atom first); contacts within 1.17 times their covalent radii and 0.7 Å of both atoms' shortest: Ba–Se 6.1 per nm² at 3.47–3.64 Å", "structure": {"cell_A": [[-1.65, 8.572, 0.0], [-6.599, -5.715, 0.0], [0.0, 0.0, 60.48]], "symbols": "Se W Se Se W Se Se W Se Se W Se Se W Se Se W Se Se W Se Se W Se Se W Se Se W Se Se W Se Se W Se Se W Se Se W Se Se W Se Se W Se Se W Se Se W Se Se W Se Se W Se Se W Se Se W Se Se W Se Se W Se Se W Se Se W Se Se W Se Se W Se Ba O O O Si Si O O O O Si Si O O O Ba Ba O O O Si Si O O O O Si Si O O O Ba Ba O O O Si Si O O O O Si Si O O O Ba Ba O O O Si Si O O O O Si Si O O O Ba Ba O O O Si Si O O O O Si Si O O O Ba Ba O O O Si Si O O O O Si Si O O O Ba", "substrate_atoms": 84, "positions_from_the_learned_potential_A": [[-3.29, -1.91, 7.58], [-4.95, -0.96, 9.24], [-3.3, -1.91, 10.9], [-4.95, -0.95, 14.22], [-3.3, -1.9, 15.89], [-4.95, -0.95, 17.55], [-3.3, -1.9, 20.76], [-4.95, -0.95, 22.43], [-3.3, -1.9, 24.09], [-4.97, -0.97, 27.39], [-3.33, -1.9, 29.06], [-4.98, -0.96, 30.74], [-4.94, 0.95, 7.58], [-6.59, 1.9, 9.24], [-4.95, 0.95, 10.9], [-6.6, 1.9, 14.22], [-4.95, 0.95, 15.89], [-6.6, 1.9, 17.55], [-4.95, 0.95, 20.76], [-6.6, 1.9, 22.43], [-4.95, 0.95, 24.09], [-6.63, 1.89, 27.4], [-4.98, 0.93, 29.06], [-6.63, 1.88, 30.72], [-1.64, 0.95, 7.58], [-3.3, 1.9, 9.24], [-1.65, 0.95, 10.9], [-3.3, 1.9, 14.22], [-1.65, 0.95, 15.89], [-3.3, 1.9, 17.55], [-1.65, 0.95, 20.76], [-3.3, 1.9, 22.43], [-1.65, 0.95, 24.09], [-3.32, 1.89, 27.4], [-1.67, 0.93, 29.06], [-3.34, 1.89, 30.7], [-3.29, 3.8, 7.58], [-4.95, 4.76, 9.24], [-3.3, 3.8, 10.9], [-4.95, 4.76, 14.22], [-3.3, 3.81, 15.89], [-4.95, 4.76, 17.55], [-3.3, 3.81, 20.76], [-4.95, 4.76, 22.43], [-3.3, 3.81, 24.09], [-4.97, 4.76, 27.4], [-3.31, 3.8, 29.05], [-4.96, 4.76, 30.7], [-6.59, 3.8, 7.58], [-6.59, -3.82, 9.24], [-6.59, 3.8, 10.9], [-6.6, -3.81, 14.22], [-6.6, 3.81, 15.89], [-6.6, -3.81, 17.55], [-6.6, 3.81, 20.76], [-6.6, -3.81, 22.43], [-6.6, 3.81, 24.09], [-6.62, -3.82, 27.4], [-6.62, 3.79, 29.06], [-6.62, -3.82, 30.72], [-6.59, -1.91, 7.58], [-1.65, 4.76, 9.24], [-6.59, -1.91, 10.9], [-1.65, 4.76, 14.22], [-6.6, -1.9, 15.89], [-1.65, 4.76, 17.55], [-6.6, -1.9, 20.76], [-1.65, 4.76, 22.43], [-6.6, -1.9, 24.09], [-1.67, 4.75, 27.4], [-6.62, -1.91, 29.06], [-1.67, 4.75, 30.73], [-1.64, 6.66, 7.58], [-1.65, -0.96, 9.24], [-1.65, 6.66, 10.9], [-1.65, -0.95, 14.22], [-1.65, 6.67, 15.89], [-1.65, -0.95, 17.55], [-1.65, 6.67, 20.76], [-1.65, -0.95, 22.43], [-1.65, 6.67, 24.09], [-1.67, -0.97, 27.4], [-1.68, 6.65, 29.07], [-1.68, -0.96, 30.74], [-2.67, 6.51, 52.9], [-2.44, 0.05, 52.5], [-3.44, -2.85, 52.5], [-2.73, 2.53, 51.51], [-1.72, 3.77, 51.22], [-2.71, 0.94, 51.22], [-1.73, 7.67, 50.67], [-2.63, 5.02, 50.67], [-1.81, 0.75, 49.86], [-0.9, 3.35, 49.87], [-3.55, 5.2, 49.33], [-0.91, -0.49, 49.33], [-3.56, 6.82, 49.01], [-0.15, -0.09, 48.01], [-5.67, -2.72, 48.01], [-1.82, 2.21, 47.39], [-2.49, 6.44, 46.22], [-2.51, 0.17, 45.59], [-3.59, -2.91, 45.59], [-0.74, 1.83, 44.59], [-0.76, 3.44, 44.27], [-1.75, 0.58, 44.27], [-0.86, -0.67, 43.74], [-3.41, 5.3, 43.74], [-2.58, 1.01, 42.93], [-1.68, 3.62, 42.93], [-2.58, 4.87, 42.41], [-1.59, 7.73, 42.41], [-1.57, 6.12, 42.09], [-0.29, -0.06, 41.08], [-5.81, -2.69, 41.08], [-1.66, 2.16, 40.46], [-2.65, 6.5, 39.29], [-2.41, 0.14, 38.69], [-3.47, -2.95, 38.69], [-2.75, 2.54, 37.69], [-1.75, 3.8, 37.36], [-2.75, 0.93, 37.36], [-1.76, 7.64, 36.82], [-2.64, 5.04, 36.81], [-1.83, 0.74, 36.03], [-0.9, 3.37, 36.04], [-3.56, 5.23, 35.46], [-0.94, -0.52, 35.47], [-3.61, 6.83, 35.2], [-0.18, -0.0, 34.18], [-5.75, -2.79, 34.19], [-1.86, 2.24, 33.79], [-5.14, -0.63, 52.9], [-6.56, 1.48, 52.5], [-0.96, 4.29, 52.5], [-6.85, 3.96, 51.51], [-4.2, -3.38, 51.22], [-6.83, 2.37, 51.22], [-4.2, 0.52, 50.67], [-5.11, -2.12, 50.67], [-5.94, 2.18, 49.86], [-5.02, 4.78, 49.87], [-6.02, -1.94, 49.33], [-5.03, 0.94, 49.33], [-6.03, -0.33, 49.01], [-4.27, 1.34, 48.01], [-3.19, 4.42, 48.01], [-5.95, 3.64, 47.39], [-4.96, -0.7, 46.22], [-6.64, 1.6, 45.59], [-1.12, 4.23, 45.59], [-4.87, 3.26, 44.59], [-4.89, 4.87, 44.27], [-5.88, 2.01, 44.27], [-4.98, 0.76, 43.74], [-5.88, -1.84, 43.74], [-6.71, 2.44, 42.93], [-4.15, -3.53, 42.93], [-5.05, -2.27, 42.41], [-4.06, 0.58, 42.41], [-4.04, -1.02, 42.09], [-4.41, 1.37, 41.08], [-3.34, 4.45, 41.08], [-5.79, 3.58, 40.46], [-5.12, -0.65, 39.29], [-6.54, 1.57, 38.69], [-1.0, 4.21, 38.69], [-6.88, 3.96, 37.68], [-4.23, -3.35, 37.36], [-6.88, 2.35, 37.36], [-4.22, 0.5, 36.83], [-5.11, -2.1, 36.82], [-5.96, 2.16, 36.03], [-5.03, 4.79, 36.04], [-6.02, -1.92, 35.47], [-5.05, 0.91, 35.47], [-6.05, -0.32, 35.19], [-4.29, 1.44, 34.19], [-3.28, 4.36, 34.18], [-6.01, 3.64, 33.79]], "relaxed_positions_A": [[-3.29, -1.91, 7.58], [-4.95, -0.96, 9.24], [-3.3, -1.91, 10.9], [-4.95, -0.95, 14.22], [-3.3, -1.9, 15.89], [-4.95, -0.95, 17.55], [-3.3, -1.9, 20.76], [-4.95, -0.95, 22.43], [-3.3, -1.9, 24.09], [-4.97, -0.96, 27.37], [-3.32, -1.9, 29.04], [-4.97, -0.96, 30.73], [-4.94, 0.95, 7.58], [-6.59, 1.9, 9.24], [-4.95, 0.95, 10.9], [-6.6, 1.9, 14.22], [-4.95, 0.95, 15.89], [-6.6, 1.9, 17.55], [-4.95, 0.95, 20.76], [-6.6, 1.9, 22.43], [-4.95, 0.95, 24.09], [-6.62, 1.89, 27.38], [-4.97, 0.93, 29.04], [-6.62, 1.89, 30.71], [-1.64, 0.95, 7.58], [-3.3, 1.9, 9.24], [-1.65, 0.95, 10.9], [-3.3, 1.9, 14.22], [-1.65, 0.95, 15.89], [-3.3, 1.9, 17.55], [-1.65, 0.95, 20.76], [-3.3, 1.9, 22.43], [-1.65, 0.95, 24.09], [-3.32, 1.89, 27.38], [-1.66, 0.94, 29.04], [-3.33, 1.9, 30.69], [-3.29, 3.8, 7.58], [-4.95, 4.76, 9.24], [-3.3, 3.8, 10.9], [-4.95, 4.76, 14.22], [-3.3, 3.81, 15.89], [-4.95, 4.76, 17.55], [-3.3, 3.81, 20.76], [-4.95, 4.76, 22.43], [-3.3, 3.81, 24.09], [-4.96, 4.76, 27.38], [-3.3, 3.8, 29.04], [-4.95, 4.77, 30.69], [-6.59, 3.8, 7.58], [-6.59, -3.82, 9.24], [-6.59, 3.8, 10.9], [-6.6, -3.81, 14.22], [-6.6, 3.81, 15.89], [-6.6, -3.81, 17.55], [-6.6, 3.81, 20.76], [-6.6, -3.81, 22.43], [-6.6, 3.81, 24.09], [-6.61, -3.82, 27.38], [-6.61, 3.8, 29.04], [-6.61, -3.82, 30.7], [-6.59, -1.91, 7.58], [-1.65, 4.76, 9.24], [-6.59, -1.91, 10.9], [-1.65, 4.76, 14.22], [-6.6, -1.9, 15.89], [-1.65, 4.76, 17.55], [-6.6, -1.9, 20.76], [-1.65, 4.76, 22.43], [-6.6, -1.9, 24.09], [-1.66, 4.76, 27.38], [-6.61, -1.91, 29.05], [-1.66, 4.75, 30.72], [-1.64, 6.66, 7.58], [-1.65, -0.96, 9.24], [-1.65, 6.66, 10.9], [-1.65, -0.95, 14.22], [-1.65, 6.67, 15.89], [-1.65, -0.95, 17.55], [-1.65, 6.67, 20.76], [-1.65, -0.95, 22.43], [-1.65, 6.67, 24.09], [-1.66, -0.96, 27.38], [-1.67, 6.66, 29.05], [-1.67, -0.96, 30.73], [-2.67, 6.51, 52.9], [-2.44, 0.05, 52.5], [-3.43, -2.85, 52.5], [-2.73, 2.53, 51.51], [-1.72, 3.77, 51.22], [-2.71, 0.93, 51.22], [-1.72, 7.66, 50.67], [-2.63, 5.02, 50.66], [-1.81, 0.75, 49.86], [-0.9, 3.35, 49.87], [-3.55, 5.2, 49.33], [-0.91, -0.49, 49.33], [-3.55, 6.81, 49.01], [-0.14, -0.09, 48.01], [-5.66, -2.73, 48.01], [-1.82, 2.21, 47.38], [-2.48, 6.44, 46.21], [-2.51, 0.17, 45.59], [-3.59, -2.91, 45.59], [-0.74, 1.83, 44.58], [-0.76, 3.44, 44.27], [-1.75, 0.58, 44.26], [-0.85, -0.67, 43.74], [-3.41, 5.3, 43.74], [-2.58, 1.01, 42.93], [-1.68, 3.62, 42.93], [-2.57, 4.87, 42.41], [-1.59, 7.73, 42.4], [-1.56, 6.12, 42.09], [-0.29, -0.06, 41.08], [-5.81, -2.69, 41.08], [-1.66, 2.15, 40.46], [-2.65, 6.49, 39.28], [-2.41, 0.14, 38.67], [-3.47, -2.96, 38.67], [-2.77, 2.54, 37.65], [-1.76, 3.8, 37.34], [-2.75, 0.93, 37.35], [-1.75, 7.63, 36.8], [-2.64, 5.05, 36.8], [-1.82, 0.74, 36.02], [-0.91, 3.36, 36.02], [-3.56, 5.23, 35.45], [-0.94, -0.52, 35.46], [-3.62, 6.83, 35.18], [-0.18, -0.01, 34.17], [-5.75, -2.78, 34.18], [-1.86, 2.23, 33.81], [-5.14, -0.63, 52.9], [-6.56, 1.48, 52.5], [-0.96, 4.29, 52.5], [-6.85, 3.96, 51.51], [-4.19, -3.38, 51.22], [-6.83, 2.36, 51.22], [-4.2, 0.52, 50.67], [-5.1, -2.13, 50.66], [-5.93, 2.18, 49.86], [-5.02, 4.78, 49.87], [-6.02, -1.94, 49.33], [-5.03, 0.93, 49.33], [-6.03, -0.33, 49.01], [-4.27, 1.34, 48.01], [-3.19, 4.42, 48.01], [-5.94, 3.64, 47.38], [-4.96, -0.7, 46.21], [-6.63, 1.6, 45.59], [-1.11, 4.23, 45.59], [-4.86, 3.26, 44.58], [-4.88, 4.87, 44.27], [-5.87, 2.01, 44.26], [-4.98, 0.76, 43.74], [-5.88, -1.84, 43.74], [-6.71, 2.44, 42.93], [-4.15, -3.53, 42.93], [-5.05, -2.28, 42.41], [-4.06, 0.58, 42.4], [-4.04, -1.03, 42.09], [-4.41, 1.37, 41.08], [-3.33, 4.45, 41.08], [-5.78, 3.58, 40.46], [-5.12, -0.65, 39.28], [-6.53, 1.57, 38.67], [-1.0, 4.2, 38.67], [-6.9, 3.97, 37.65], [-4.23, -3.35, 37.34], [-6.88, 2.35, 37.34], [-4.23, 0.49, 36.81], [-5.11, -2.09, 36.8], [-5.95, 2.17, 36.02], [-5.04, 4.78, 36.02], [-6.02, -1.91, 35.46], [-5.05, 0.91, 35.46], [-6.08, -0.31, 35.18], [-4.29, 1.42, 34.18], [-3.28, 4.36, 34.17], [-6.01, 3.65, 33.81]], "largest_force_eV_per_A": 0.055}, "run_times": ["structure search with the learned potential PET-MAD and D3 (180 atoms): 314 s on 16 vCPUs (Intel Xeon).", "r²SCAN+rVV10 potentials and edges of a bulk crystal in our DFT code, 2 runs (6 to 32 atoms): 6 to 9 s each on 16 vCPUs (AMD EPYC).", "HSE06 band edges of a bulk crystal in our DFT code (6 atoms): 15 s on 16 vCPUs (AMD EPYC).", "HSE06 band edges of a bulk crystal in our DFT code (32 atoms): 20 s on 60 vCPUs (Intel Xeon).", "r²SCAN+rVV10 relaxation of a slab in our DFT code, 3 runs (84 to 180 atoms): 86 to 453 s each on 16 vCPUs (AMD EPYC, Intel Xeon).", "r²SCAN+rVV10 single point of a slab in our DFT code, 3 runs (84 to 180 atoms): 73 to 661 s each on 16 vCPUs (AMD EPYC)."]}